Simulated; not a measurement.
{"title": "Native point defects in Al2Y", "crystal": {"formula": "Al2Y", "structure": "C15", "space group": "Fd-3m (227)", "r²SCAN conventional cell's edges in Å, and its angles": [7.855, 7.855, 7.855, 90.0, 90.0, 90.0]}, "method": "Plane-wave PAW DFT in our DFT code, in a periodic cell of 96 sites, at the perfect crystal's lattice at 0 K, with no spin–orbit coupling or zero-point energy. The learned potential PET-MAD proposed the starting structures, and gives none of the values. Structures and vibrations are r²SCAN's, without spin, with 0.25 eV of Gaussian smearing and k-points about 0.23 Å⁻¹ apart. Energies are single points on an interpolated mesh that is three times as fine, extrapolated from 0.15 eV of smearing to none, each with a search for lower electronic and magnetic states at 0.40 Å⁻¹. PBEsol and RPBE take those structures, scaled to their own volumes of the crystal. The smooth cutoff's middle is 360 eV in r²SCAN and 360 eV in the others. Each energy is corrected to zero pressure, by r²SCAN's stress and bulk modulus. The vibrations of 1 higher form were run separately, in 3 minutes on an H100, and aren't among its listed runs.", "lab_check": "This method missed its lab check. The main method differed from the measured values of 12 energies of vacancies' formation and migration by 12% on average; 5 elements' activation energies of self-diffusion by 3% on average; 5 elements' diffusion coefficients at high temperatures by a factor of 6.9 on average (all too low); 7 tracers' activation energies in compounds by 27% on average (5 too high); and 4 tracers' diffusion coefficients in compounds by a factor of 110 on average (all too low). Those are in Al, Co, Cu, Mo, MoSi2, Ni2Si, Ni3Al, NiAl, TiAl and W, and we found no firm value for Ru, Rh or Ir. Only the compounds' tracers were outside our limits. Compounds were taken as exactly stoichiometric, though a slight excess of one element can move their energies by more than these misses.", "our_tests": "In r²SCAN, in five or six crystals of high symmetry, cells of over twice the size moved 24 single defects' formation energies by 2% on average (0.13 eV at most), and 10 vacancies' barriers by 2% (0.08 eV). One of those cells' 9 searches for an interstitial missed its lowest form, by 0.2 eV. Denser k-points moved such energies by under 1% on average, and prefactors by up to threefold. A second search, on another potential, repeated 20 of 20 defects' barriers, and VASP's single points differed on 13 by under 1% on average (0.04 eV at most). A search can still miss a lower form or route. ", "about": "Defects are dilute and in equilibrium, which a real film may be far from at 400 °C or less. All methods take their entropies from r²SCAN's classical harmonic vibrations, with any under 1.0 THz raised to that, and with an even thermal expansion to first order. Electrons' and spins' entropies are left out. A compound's formation energies are effective ones: the slope of the Arrhenius plot of a defect's number at 300 °C, at a fixed composition, which is about zero for the defect that holds an excess. An excess of either element is held in solution, though a real crystal may shed it as another phase. Lengths are in Å, volumes in Å³, charges in e and moments in μB. Bader charges are rough, and are left out where the program found their basins unstable.", "search": "Each unlike site's vacancy or antisite was shaken, and an extra atom was tried in the holes and as dumbbells. DFT relaxed the lowest few of each. A compound's vacancy may fall lower by taking in an atom of the other element, which isn't sought here.", "supercell": [[7.8549, 7.8549, 7.8549], [-7.8549, 7.8549, 7.8549], [7.8549, -7.8549, 7.8549]], "perfect crystal, in r²SCAN": {"Al": {"mean Bader charge": -0.69, "mean Bader volume": 21.7}, "Y": {"mean Bader charge": 1.39, "mean Bader volume": 17.1}}, "sets of far-apart defects that keep the composition, eV": {"the vacancies of one formula unit": {"r²SCAN": 5.16, "PBEsol": 5.21, "RPBE": 4.65}, "one antisite of each kind": {"r²SCAN": 3.89, "PBEsol": 3.42, "RPBE": 3.35}, "Al's vacancy and interstitial": {"r²SCAN": 5.61, "PBEsol": 5.32, "RPBE": 5.11}, "Y's vacancy and interstitial": {"r²SCAN": 8.09, "PBEsol": 7.66, "RPBE": 7.6}}, "defects": [{"defect": "Al vacancy", "stoichiometric": {"effective formation energy, eV": {"r²SCAN": 1.74, "PBEsol": 1.65, "RPBE": 1.53}, "log10 of its share of the sites at 400 °C": {"r²SCAN": -12.0, "PBEsol": -11.6, "RPBE": -10.6}}, "0.2 at.% more Al": {"effective formation energy, eV": {"r²SCAN": 2.34, "PBEsol": 2.22, "RPBE": 2.07}, "log10 of its share of the sites at 400 °C": {"r²SCAN": -15.2, "PBEsol": -14.4, "RPBE": -13.2}}, "0.2 at.% more Y": {"effective formation energy, eV": {"r²SCAN": 1.04, "PBEsol": 1.08, "RPBE": 0.95}, "log10 of its share of the sites at 400 °C": {"r²SCAN": -8.4, "PBEsol": -8.7, "RPBE": -7.8}}, "r²SCAN relaxation volume": -2.7, "in r²SCAN": {"parts": [{"part": "Al vacancy", "neighbours": {"Al": "6 at 2.74", "Y": "6 at 3.29"}, "neighbours in the perfect cell": {"Al": "6 at 2.78", "Y": "6 at 3.26"}, "neighbours' mean Bader charges": {"Al": -0.77, "Y": 1.37}}]}, "structure": {"elements, in order": "Al63Y32", "positions": [[2.9495, 2.9686, 4.8862], [-2.9684, 10.8234, 10.8044], [4.8864, 4.9055, 4.8862], [6.8569, 4.904, 6.857], [6.873, 2.9443, 8.8354], [0.9805, 10.7992, 14.7279], [8.8344, 4.906, 8.8345], [6.8892, 0.9658, 10.795], [6.8763, -0.9812, 12.7725], [8.8599, -1.005, 10.7964], [8.8361, 0.9785, 12.7725], [2.9455, -2.9455, 2.9456], [10.8035, 2.9474, 12.7694], [-2.9404, 2.9474, 10.8035], [4.9116, -2.942, 4.9116], [6.8892, -2.9402, 6.8892], [6.8763, -4.9175, 8.8362], [0.9813, 2.9374, 14.7311], [8.8601, -2.942, 8.8596], [10.8004, 0.9816, 14.7277], [2.9425, 6.8782, 8.8385], [4.91, 6.8813, 6.8697], [4.9108, 8.8368, 8.8353], [2.9456, 4.9093, 10.8005], [2.9487, 2.9404, 12.7624], [4.9115, 2.9434, 10.7969], [4.9146, 4.9063, 12.7623], [-0.9818, 0.9821, 2.9457], [6.873, 6.8746, 12.7657], [0.9767, -0.9835, 2.9425], [0.9735, 0.9852, 4.91], [6.873, 4.9092, 14.728], [6.8699, 2.9448, 16.6832], [8.8353, 2.944, 14.7278], [8.8386, 4.9123, 16.6864], [2.951, 0.998, 6.857], [2.9491, -0.9796, 8.8345], [4.9107, -0.9805, 6.873], [4.9107, 0.9819, 8.8353], [-0.998, 8.8528, 10.8061], [-0.9818, 6.8744, 12.7656], [0.9795, 6.8753, 10.804], [0.9804, 8.8367, 12.7657], [2.9456, -2.9455, 10.8005], [2.942, 10.7982, 12.7665], [-2.9474, 2.9404, 2.9488], [-2.9474, 4.9063, 4.9146], [2.9401, 8.8206, 14.744], [2.9416, 6.8499, 16.7143], [4.9176, 6.8737, 14.7311], [4.9176, 8.8334, 16.6908], [-0.9818, 4.9093, 6.8729], [-0.9819, 2.9441, 8.8352], [0.9734, 2.945, 6.8697], [0.9766, 4.9124, 8.8385], [-0.982, 0.9817, 10.8003], [6.8698, 6.8812, 20.6197], [0.9837, -0.9766, 10.7973], [0.9804, 0.982, 12.7657], [2.9456, 0.9821, 14.7281], [-4.9124, 6.8714, 8.8316], [-2.9441, 6.8747, 6.873], [-2.9449, 8.84, 8.8284], [1.9577, 1.9346, 1.9576], [-0.0034, -0.0049, -0.0032], [5.8979, 1.957, 5.898], [3.9222, 0.0131, 3.9224], [5.9042, -1.9689, 9.8238], [3.9286, -3.9239, 7.8597], [9.8239, 1.9507, 9.8237], [7.8481, 0.0067, 7.8482], [5.8945, -5.8862, 5.8944], [11.7885, 0.0293, 11.7883], [1.9575, 5.8974, 5.9203], [-0.0294, 3.9212, 3.9337], [1.9674, 1.9687, 9.8174], [0.0051, 0.0033, 7.8515], [5.8863, 5.8876, 9.8175], [3.9222, 3.9327, 7.842], [5.8946, 1.9604, 13.741], [3.9285, -0.0048, 11.7787], [1.9675, -1.9625, 5.8862], [7.8598, 3.9263, 11.7785], [-1.9686, 5.8925, 9.8223], [-3.9312, 3.9264, 7.8598], [1.9625, 9.8235, 9.8223], [-0.0033, 7.8581, 7.8599], [1.969, 5.8859, 13.759], [0.0048, 3.931, 11.7835], [-1.9687, 1.9605, 5.8945], [3.9237, 7.85, 11.7835], [5.92, 5.8971, 17.6674], [3.9338, 3.921, 15.6804], [-5.8923, 5.8877, 5.8863], [-0.0127, 11.7875, 11.7772]]}}, {"defect": "Y vacancy", "stoichiometric": {"effective formation energy, eV": {"r²SCAN": 1.68, "PBEsol": 1.9, "RPBE": 1.59}, "log10 of its share of the sites at 400 °C": {"r²SCAN": -13.1, "PBEsol": -14.3, "RPBE": -12.2}}, "0.2 at.% more Al": {"effective formation energy, eV": {"r²SCAN": 0.49, "PBEsol": 0.77, "RPBE": 0.52}, "log10 of its share of the sites at 400 °C": {"r²SCAN": -6.6, "PBEsol": -8.7, "RPBE": -6.8}}, "0.2 at.% more Y": {"effective formation energy, eV": {"r²SCAN": 3.08, "PBEsol": 3.05, "RPBE": 2.75}, "log10 of its share of the sites at 400 °C": {"r²SCAN": -20.2, "PBEsol": -20.0, "RPBE": -17.7}}, "r²SCAN relaxation volume": -5.6, "in r²SCAN": {"parts": [{"part": "Y vacancy", "neighbours": {"Y": "4 at 3.15", "Al": "12 at 3.32"}, "neighbours in the perfect cell": {"Al": "12 at 3.26", "Y": "4 at 3.40"}, "neighbours' mean Bader charges": {"Y": 1.44, "Al": -0.7}}]}, "structure": {"elements, in order": "Al64Y31", "positions": [[10.8327, -2.8962, 10.8325], [2.9779, 2.978, 4.9589], [-2.8962, 10.8325, 10.8326], [4.9358, 4.9358, 4.9358], [6.8914, 4.9363, 6.8912], [6.8733, 2.9532, 8.8377], [0.983, 10.8081, 14.7281], [8.8377, 4.9193, 8.8377], [6.8735, 0.9744, 10.7993], [6.8912, -1.0085, 12.7459], [8.8374, -0.9923, 10.7995], [8.8379, 0.9742, 12.7637], [2.9448, -2.9356, 2.9451], [10.7995, 2.9531, 12.7639], [-2.9458, 2.9531, 10.7996], [4.8911, -2.9187, 4.8911], [6.8465, -2.919, 6.8466], [6.8236, -4.8773, 8.8042], [0.9496, 2.9775, 14.6787], [8.8046, -2.8961, 8.8044], [10.8081, 0.9829, 14.7282], [2.953, 6.8734, 8.8377], [4.9359, 6.891, 6.8912], [4.9195, 8.8372, 8.8376], [2.9443, 4.9089, 10.8082], [2.9448, 2.9447, 12.7743], [4.9089, 2.9446, 10.8079], [4.891, 4.8911, 12.7909], [-1.0312, 0.9495, 2.9778], [6.8464, 6.8466, 12.7907], [0.9497, -1.0315, 2.978], [0.9497, 0.9496, 4.9587], [6.8462, 4.8909, 14.746], [6.8628, 2.9446, 16.6922], [8.8292, 2.9445, 14.7282], [8.8291, 4.9088, 16.6927], [2.9447, 0.9828, 6.8629], [2.9444, -0.9813, 8.8291], [4.8911, -0.9634, 6.846], [4.9089, 0.983, 8.8291], [-0.992, 8.8375, 10.7998], [-1.0086, 6.8914, 12.746], [0.9743, 6.8735, 10.7994], [0.9744, 8.8379, 12.7637], [2.9532, -2.946, 10.7991], [2.9533, 10.7993, 12.7636], [-2.9351, 2.9448, 2.9445], [-2.9189, 4.8912, 4.8909], [2.9445, 8.8293, 14.7283], [2.9448, 6.8628, 16.6922], [4.8912, 6.8465, 14.7461], [4.9089, 8.8292, 16.6928], [-0.9638, 4.8913, 6.8464], [-0.9815, 2.9446, 8.8291], [0.9825, 2.945, 6.8626], [0.9828, 4.9091, 8.8291], [-0.9815, 0.983, 10.8081], [6.8913, 6.8912, 20.6459], [0.9827, -0.9816, 10.8078], [0.9827, 0.9823, 12.7744], [2.9781, 0.9493, 14.6782], [-4.8766, 6.8229, 8.8044], [-2.9191, 6.8463, 6.8463], [-2.8961, 8.8042, 8.8046], [0.1448, 0.1433, 0.1443], [5.8732, 1.9646, 5.8732], [3.7835, 0.1441, 3.7838], [5.9091, -1.9815, 9.818], [3.9092, -3.9125, 7.8396], [9.8187, 1.9636, 9.8187], [7.8398, 0.0185, 7.8398], [5.9094, -5.8911, 5.9095], [11.7973, 0.0183, 11.7972], [1.9637, 5.8733, 5.8731], [0.1445, 3.7829, 3.7824], [1.9633, 1.9639, 9.8185], [-0.0151, -0.0149, 7.8728], [5.9088, 5.9091, 9.8188], [3.9423, 3.9424, 7.8732], [5.8734, 1.9633, 13.7638], [3.9424, -0.0149, 11.7637], [1.9634, -1.9457, 5.8734], [7.84, 3.9094, 11.7972], [-1.9814, 5.9092, 9.8185], [-3.9125, 3.9091, 7.8401], [1.9639, 9.8186, 9.8185], [0.0181, 7.84, 7.8401], [1.9634, 5.8732, 13.7642], [-0.015, 3.9423, 11.7644], [-1.9458, 1.9639, 5.8731], [3.9093, 7.8399, 11.7973], [5.8729, 5.8732, 17.6738], [3.7833, 3.7826, 15.8538], [-5.8905, 5.9088, 5.9085], [0.0182, 11.7972, 11.7971]]}}, {"defect": "Al on Y's site", "stoichiometric": {"effective formation energy, eV": {"r²SCAN": 1.78, "PBEsol": 1.7, "RPBE": 1.61}, "log10 of its share of the sites at 400 °C": {"r²SCAN": -12.5, "PBEsol": -11.1, "RPBE": -10.7}}, "0.2 at.% more Al": {"effective formation energy, eV": {"r²SCAN": 0.0, "PBEsol": 0.0, "RPBE": 0.0}, "log10 of its share of the sites at 400 °C": {"r²SCAN": -2.7, "PBEsol": -2.7, "RPBE": -2.7}}, "0.2 at.% more Y": {"effective formation energy, eV": {"r²SCAN": 3.89, "PBEsol": 3.42, "RPBE": 3.35}, "log10 of its share of the sites at 400 °C": {"r²SCAN": -23.1, "PBEsol": -19.6, "RPBE": -19.1}}, "r²SCAN relaxation volume": -7.5, "in r²SCAN": {"parts": [{"part": "Al on Y's site", "neighbours": {"Y": "4 at 3.23", "Al": "12 at 3.29"}, "Bader charge": -0.12, "Bader volume": 22.0}]}, "structure": {"elements, in order": "Al65Y31", "positions": [[10.8216, -2.9277, 10.8217], [2.9665, 2.9671, 4.9273], [-2.9273, 10.8219, 10.8214], [4.9308, 4.9307, 4.9306], [6.8896, 4.9331, 6.8894], [6.8727, 2.9532, 8.838], [0.9833, 10.808, 14.7274], [8.8419, 4.9179, 8.8418], [6.8727, 0.9741, 10.7989], [6.8896, -1.0057, 12.7477], [8.842, -0.9906, 10.7953], [8.8383, 0.9742, 12.7645], [2.9405, -2.9367, 2.9403], [10.7993, 2.9534, 12.7646], [-2.9451, 2.9533, 10.7991], [4.8929, -2.9215, 4.8927], [6.8519, -2.9244, 6.8518], [6.8557, -4.8886, 8.8163], [0.9614, 2.9662, 14.7104], [8.8161, -2.9283, 8.8163], [10.8084, 0.9833, 14.7275], [2.9535, 6.8726, 8.8382], [4.9333, 6.8895, 6.8895], [4.9182, 8.8418, 8.8419], [2.9443, 4.9096, 10.8082], [2.9406, 2.9404, 12.7729], [4.9098, 2.9441, 10.8081], [4.8929, 4.8927, 12.7881], [-0.9997, 0.9608, 2.9668], [6.8517, 6.8516, 12.7855], [0.9605, -1.0, 2.9665], [0.9604, 0.961, 4.9273], [6.8493, 4.8928, 14.7443], [6.8646, 2.9405, 16.6966], [8.8292, 2.9442, 14.7274], [8.8292, 4.9097, 16.6929], [2.9405, 0.987, 6.864], [2.9443, -0.9823, 8.8288], [4.8928, -0.9653, 6.8488], [4.9098, 0.9832, 8.8288], [-0.9906, 8.8419, 10.7952], [-1.0058, 6.8895, 12.7476], [0.9742, 6.8725, 10.7991], [0.9741, 8.838, 12.7646], [2.9534, -2.9452, 10.7989], [2.9533, 10.799, 12.7645], [-2.9368, 2.9404, 2.9405], [-2.9216, 4.8928, 4.8928], [2.9442, 8.8288, 14.7275], [2.9405, 6.8641, 16.6968], [4.8929, 6.849, 14.7444], [4.9098, 8.8289, 16.693], [-0.9653, 4.8928, 6.8493], [-0.9822, 2.9442, 8.8291], [0.987, 2.9405, 6.8645], [0.9833, 4.9097, 8.8291], [-0.9822, 0.9832, 10.8082], [6.8897, 6.8895, 20.643], [0.9834, -0.9823, 10.8081], [0.9872, 0.987, 12.7729], [2.9671, 0.9605, 14.7096], [-4.8879, 6.8546, 8.815], [-2.924, 6.8515, 6.8515], [-2.927, 8.8156, 8.815], [1.9575, 1.9698, 1.9616], [0.0963, 0.0956, 0.096], [5.868, 1.9744, 5.8678], [3.83, 0.0976, 3.8296], [5.9143, -1.9868, 9.8077], [3.9072, -3.9143, 7.8416], [9.8186, 1.9636, 9.8185], [7.8418, 0.0203, 7.8416], [5.9144, -5.8804, 5.9143], [11.7956, 0.0206, 11.7955], [1.9747, 5.8682, 5.8682], [0.0953, 3.8322, 3.8326], [1.9638, 1.9637, 9.8186], [-0.013, -0.0133, 7.8753], [5.9143, 5.9142, 9.8294], [3.9407, 3.9405, 7.8753], [5.8683, 1.9528, 13.7689], [3.9408, -0.0133, 11.7616], [1.9532, -1.9404, 5.8678], [7.8418, 3.907, 11.7954], [-1.9868, 5.9144, 9.8078], [-3.9142, 3.9068, 7.8417], [1.9639, 9.8186, 9.8186], [0.0207, 7.8417, 7.8417], [1.9531, 5.868, 13.7692], [-0.013, 3.9405, 11.762], [-1.9407, 1.9528, 5.8682], [3.907, 7.8416, 11.7955], [5.8682, 5.8682, 17.6843], [3.832, 3.8313, 15.8057], [-5.8802, 5.9141, 5.9141], [0.0206, 11.7954, 11.7954]]}}, {"defect": "Y on Al's site", "stoichiometric": {"effective formation energy, eV": {"r²SCAN": 2.11, "PBEsol": 1.71, "RPBE": 1.74}, "log10 of its share of the sites at 400 °C": {"r²SCAN": -13.3, "PBEsol": -11.2, "RPBE": -11.0}}, "0.2 at.% more Al": {"effective formation energy, eV": {"r²SCAN": 3.89, "PBEsol": 3.42, "RPBE": 3.35}, "log10 of its share of the sites at 400 °C": {"r²SCAN": -23.1, "PBEsol": -19.6, "RPBE": -19.1}}, "0.2 at.% more Y": {"effective formation energy, eV": {"r²SCAN": 0.0, "PBEsol": 0.0, "RPBE": 0.0}, "log10 of its share of the sites at 400 °C": {"r²SCAN": -2.7, "PBEsol": -2.7, "RPBE": -2.7}}, "r²SCAN relaxation volume": 19.2, "in r²SCAN": {"parts": [{"part": "Y on Al's site", "neighbours": {"Al": "6 at 2.89", "Y": "6 at 3.34"}, "Bader charge": 0.83, "Bader volume": 18.6}]}, "structure": {"elements, in order": "Al63Y33", "positions": [[2.9506, 2.8661, 4.9887], [-2.8661, 10.721, 10.8054], [4.9887, 4.9044, 4.9886], [6.8829, 4.9139, 6.8829], [6.873, 2.9516, 8.8428], [0.9879, 10.8065, 14.7279], [8.8437, 4.9036, 8.8437], [6.8632, 0.9917, 10.8052], [6.846, -0.9617, 12.7862], [8.7574, -0.9024, 10.7956], [8.8166, 1.0089, 12.7862], [2.9456, -2.9456, 2.9456], [10.8028, 2.9536, 12.7686], [-2.9412, 2.9536, 10.8028], [4.9024, -2.9399, 4.9024], [6.8632, -2.9502, 6.8632], [6.846, -4.9314, 8.8165], [0.9617, 2.9235, 14.7009], [8.7573, -2.9408, 8.7573], [10.8005, 0.9931, 14.7392], [2.9433, 6.8773, 8.8448], [4.9295, 6.8949, 6.9001], [4.9079, 8.8367, 8.8382], [2.9456, 4.9093, 10.8005], [2.9479, 2.9412, 12.7562], [4.9024, 2.9525, 10.7949], [4.9137, 4.9069, 12.7562], [-0.9931, 0.9705, 2.9456], [6.873, 6.8715, 12.7627], [0.9776, -0.9899, 2.9433], [0.96, 0.9548, 4.9295], [6.8843, 4.9093, 14.7167], [6.9001, 2.9254, 16.6697], [8.8382, 2.947, 14.7279], [8.8448, 4.9116, 16.6873], [2.9409, 0.9719, 6.8829], [2.9513, -0.9889, 8.8438], [4.9032, -0.9879, 6.8731], [4.9033, 0.9818, 8.8429], [-0.9719, 8.8268, 10.7958], [-0.9818, 6.8669, 12.7581], [0.9889, 6.866, 10.8061], [0.988, 8.8367, 12.7581], [2.9456, -2.9456, 10.8005], [2.94, 10.8074, 12.7572], [-2.9536, 2.9412, 2.9479], [-2.9535, 4.9069, 4.9137], [2.9503, 8.8466, 14.718], [2.9408, 6.9525, 16.6122], [4.9313, 6.8932, 14.7009], [4.9313, 8.8638, 16.6715], [-0.993, 4.9093, 6.8843], [-0.9818, 2.947, 8.8382], [0.96, 2.9253, 6.9001], [0.9776, 4.9116, 8.8448], [-0.9705, 0.9931, 10.8005], [6.9001, 6.8949, 20.6392], [0.9899, -0.9775, 10.7982], [0.9834, 0.9818, 12.7628], [2.9456, 0.9705, 14.7167], [-4.9116, 6.8649, 8.8324], [-2.947, 6.8715, 6.8731], [-2.9253, 8.8097, 8.8148], [1.9307, 1.8981, 1.9306], [0.0046, -0.0065, 0.0045], [5.9165, 1.9384, 5.9165], [3.9241, -0.003, 3.924], [5.8883, -1.9672, 9.8221], [3.9245, -3.9244, 7.8572], [9.8221, 1.9666, 9.8221], [7.8297, 0.0252, 7.8297], [5.8867, -5.8847, 5.8867], [11.8155, 0.0655, 11.8155], [1.9307, 5.9243, 5.9566], [-0.0654, 3.8943, 3.9606], [1.9668, 1.9659, 9.8216], [0.0065, -0.0045, 7.8594], [5.889, 5.8881, 9.8216], [3.9241, 3.9308, 7.8578], [5.8867, 1.9682, 13.7396], [3.9245, -0.0023, 11.7794], [1.9667, -1.9667, 5.889], [7.8571, 3.9304, 11.7794], [-1.9659, 5.8881, 9.8216], [-3.9304, 3.9304, 7.8571], [1.9667, 9.8208, 9.8216], [0.0046, 7.8503, 7.8614], [1.9672, 5.8877, 13.7432], [0.0023, 3.9304, 11.7794], [-1.9701, 1.9682, 5.8866], [3.9245, 7.8526, 11.7793], [5.9566, 5.9243, 17.6404], [3.9606, 3.8943, 15.6443], [-5.8881, 5.8881, 5.889], [0.003, 11.7857, 11.779], [10.8004, -2.9456, 10.8003]]}}, {"defect": "Al interstitial", "stoichiometric": {"effective formation energy, eV": {"r²SCAN": 3.86, "PBEsol": 3.67, "RPBE": 3.58}, "log10 of its share of the sites at 400 °C": {"r²SCAN": -26.8, "PBEsol": -25.0, "RPBE": -24.5}}, "0.2 at.% more Al": {"effective formation energy, eV": {"r²SCAN": 3.27, "PBEsol": 3.1, "RPBE": 3.04}, "log10 of its share of the sites at 400 °C": {"r²SCAN": -23.5, "PBEsol": -22.2, "RPBE": -21.8}}, "0.2 at.% more Y": {"effective formation energy, eV": {"r²SCAN": 4.57, "PBEsol": 4.24, "RPBE": 4.16}, "log10 of its share of the sites at 400 °C": {"r²SCAN": -30.3, "PBEsol": -27.9, "RPBE": -27.3}}, "r²SCAN relaxation volume": 26.4, "in r²SCAN": {"parts": [{"part": "Al interstitial", "neighbours": {"Al": "3 at 2.44", "Y": "1 at 2.53"}}], "other atoms far off any site, with that distance": [["Y", 0.97]]}, "structure": {"elements, in order": "Al65Y32", "positions": [[10.8369, -2.8282, 10.8403], [2.9381, 2.938, 4.8482], [-2.8282, 10.8367, 10.8404], [4.9278, 4.9278, 4.9333], [6.8801, 4.9214, 6.8871], [6.8662, 2.9344, 8.8314], [0.9704, 10.8014, 14.7235], [8.8425, 4.8906, 8.8209], [6.8748, 0.961, 10.7952], [6.8842, -1.0155, 12.753], [8.8378, -0.9653, 10.7994], [8.842, 0.9609, 12.7624], [2.9615, -2.9642, 2.9399], [10.8058, 2.9343, 12.7711], [-2.9412, 2.9465, 10.8119], [4.8952, -2.9334, 4.9022], [6.849, -2.9272, 6.8546], [6.9344, -4.917, 8.8444], [0.9421, 2.982, 14.6106], [8.7969, -2.8283, 8.8004], [10.8015, 0.9703, 14.7236], [2.9344, 6.8661, 8.8314], [4.9215, 6.8801, 6.8872], [4.8907, 8.8423, 8.8209], [2.9293, 4.9036, 10.7853], [2.9482, 2.9481, 12.7239], [4.9036, 2.9293, 10.7853], [4.9001, 4.9, 12.7393], [-1.3615, 0.8431, 3.0844], [6.8061, 6.8059, 12.8313], [0.8433, -1.3615, 3.0843], [0.8433, 0.8432, 5.2887], [6.898, 4.9, 14.7372], [6.9133, 2.9481, 16.6891], [8.8519, 2.9292, 14.7336], [8.8519, 4.9035, 16.7079], [2.9615, 0.9875, 6.8916], [2.951, -0.9888, 8.8479], [4.8952, -0.9748, 6.8609], [4.9136, 0.9704, 8.8357], [-0.9652, 8.8377, 10.7994], [-1.0154, 6.8842, 12.753], [0.961, 6.8748, 10.7952], [0.961, 8.8419, 12.7624], [2.9466, -2.9413, 10.8119], [2.9344, 10.8058, 12.771], [-2.9641, 2.9615, 2.9399], [-2.9334, 4.8951, 4.9022], [2.9293, 8.8518, 14.7336], [2.9482, 6.9132, 16.6891], [4.9001, 6.8979, 14.7372], [4.9036, 8.8518, 16.708], [-0.9748, 4.8951, 6.8609], [-0.9887, 2.9509, 8.8479], [0.9875, 2.9614, 6.8916], [0.9704, 4.9136, 8.8358], [-0.98, 0.987, 10.8212], [6.8842, 6.8841, 20.6525], [0.9871, -0.9801, 10.8212], [0.9829, 0.9829, 12.7475], [2.982, 0.9421, 14.6105], [-4.9169, 6.9343, 8.8444], [-2.9272, 6.8489, 6.8546], [-2.8283, 8.7969, 8.8004], [1.0606, 1.0608, 2.8663], [0.0723, 0.0722, 0.0968], [5.8696, 1.9597, 5.8846], [3.8305, 0.0723, 3.8552], [5.8978, -1.9854, 9.8226], [3.9287, -3.9238, 7.8512], [9.8192, 1.9736, 9.8181], [7.8405, 0.0144, 7.8462], [5.8978, -5.8952, 5.9128], [11.7911, 0.0144, 11.7968], [1.9597, 5.8695, 5.8846], [0.0723, 3.8304, 3.8552], [1.9643, 1.9643, 9.8087], [-0.0372, -0.0373, 7.9377], [5.8618, 5.8618, 9.8177], [3.9312, 3.9311, 7.8537], [5.8943, 1.9374, 13.7428], [3.9362, -0.0145, 11.7679], [1.9647, -1.9932, 5.9206], [7.8177, 3.8445, 11.8196], [-1.9854, 5.8977, 9.8227], [-3.9238, 3.9286, 7.8512], [1.9737, 9.8191, 9.818], [0.0144, 7.8404, 7.8462], [1.9374, 5.8943, 13.7429], [-0.0144, 3.9361, 11.7679], [-1.9932, 1.9646, 5.9206], [3.8444, 7.8175, 11.8196], [5.8944, 5.8944, 17.6997], [4.087, 4.0868, 15.5504], [-5.8951, 5.8977, 5.9128], [0.0144, 11.791, 11.7967], [2.5232, 2.5232, 1.4043]]}}, {"defect": "Y on Al's site and Al interstitial, which the Y interstitial can turn into", "stoichiometric": {"effective formation energy, eV": {"r²SCAN": 5.09, "PBEsol": 4.6, "RPBE": 4.54}, "log10 of its share of the sites at 400 °C": {"r²SCAN": -33.4, "PBEsol": -30.3, "RPBE": -29.6}}, "0.2 at.% more Al": {"effective formation energy, eV": {"r²SCAN": 6.27, "PBEsol": 5.74, "RPBE": 5.61}, "log10 of its share of the sites at 400 °C": {"r²SCAN": -39.9, "PBEsol": -35.9, "RPBE": -34.9}}, "0.2 at.% more Y": {"effective formation energy, eV": {"r²SCAN": 3.68, "PBEsol": 3.46, "RPBE": 3.37}, "log10 of its share of the sites at 400 °C": {"r²SCAN": -26.3, "PBEsol": -24.6, "RPBE": -24.0}}, "r²SCAN relaxation volume": 44.3, "in r²SCAN": {"parts": [{"part": "Y on Al's site", "neighbours": {"Al": "4 at 2.93, 1 at 2.97, 1 at 2.99, 1 at 3.03", "Y": "2 at 3.19, 2 at 3.41, 1 at 3.45, 1 at 3.48"}}, {"part": "Al interstitial", "neighbours": {"Al": "1 at 2.45, 2 at 2.47", "Y": "1 at 2.56, 1 at 3.03"}}], "the parts' distances from each other, from an antisite's lattice site": [3.23], "other atoms far off any site, with that distance": [["Y", 0.98]]}, "structure": {"elements, in order": "Al64Y33", "positions": [[2.9353, 2.8404, 4.9713], [-2.8819, 10.6954, 10.7905], [5.103, 4.4371, 5.1054], [6.9489, 4.8567, 6.9485], [6.8469, 2.9418, 8.8488], [0.9942, 10.7969, 14.7022], [8.8525, 4.9344, 8.8527], [6.8214, 0.9943, 10.8017], [6.8303, -0.9569, 12.7798], [8.6619, -0.937, 10.7499], [8.7038, 1.0454, 12.8134], [2.9446, -2.9071, 2.9452], [10.758, 3.0788, 12.8128], [-2.8974, 3.0784, 10.7584], [4.9118, -2.9378, 4.9119], [6.8639, -2.9854, 6.8644], [6.8536, -4.9344, 8.8116], [0.9569, 2.9207, 14.7092], [8.7943, -2.9523, 8.795], [10.805, 0.9848, 14.6662], [2.9371, 6.8801, 8.8487], [5.0734, 6.7717, 7.2233], [4.9057, 8.8566, 8.8441], [2.9408, 4.9054, 10.8071], [2.9432, 2.9486, 12.7717], [4.886, 2.9474, 10.8117], [4.9049, 4.9126, 12.7735], [-0.9829, 0.9798, 2.9556], [6.8701, 6.8781, 12.7785], [0.9869, -0.9736, 2.9646], [0.9629, 0.9561, 4.9375], [6.8699, 4.922, 14.7471], [6.8926, 2.9356, 16.6847], [8.8186, 2.9648, 14.7515], [8.8293, 4.9179, 16.7028], [2.9375, 0.9578, 6.8895], [2.9438, -0.9992, 8.8443], [4.8993, -1.0158, 6.8773], [4.8837, 0.9642, 8.855], [-0.9646, 8.8129, 10.7918], [-0.9774, 6.8394, 12.7546], [0.9896, 6.8563, 10.7985], [1.0, 8.8193, 12.7388], [2.9515, -2.9499, 10.7958], [2.9562, 10.8024, 12.7408], [-2.9392, 2.9478, 2.9427], [-2.937, 4.9126, 4.9053], [2.9468, 8.8494, 14.6765], [2.8957, 6.9186, 16.5173], [4.9253, 6.8981, 14.6853], [4.9591, 8.9003, 16.5598], [-0.9625, 4.9223, 6.8698], [-0.958, 2.9653, 8.8194], [0.975, 2.9354, 6.8921], [0.9932, 4.9179, 8.829], [-1.0429, 0.9849, 10.8056], [7.2236, 6.7726, 20.7835], [0.9941, -0.9748, 10.7923], [0.9899, 1.0021, 12.7612], [2.956, 0.9805, 14.7273], [-4.8902, 6.8816, 8.8417], [-2.9308, 6.8787, 6.8704], [-2.9165, 8.8115, 8.8172], [12.6313, -1.0145, 12.6299], [1.9538, 1.933, 1.9537], [0.0493, 0.0066, 0.0494], [5.9577, 1.8283, 5.9574], [3.9309, -0.0177, 3.9305], [5.8674, -1.9745, 9.81], [3.9337, -3.9488, 7.8481], [9.6673, 2.1398, 9.6676], [7.828, -0.0084, 7.8286], [5.8078, -6.0233, 5.8076], [11.2375, 0.6139, 11.2387], [1.9924, 5.9833, 5.9095], [-0.0411, 3.9111, 3.9555], [1.9584, 1.9732, 9.8183], [-0.0013, -0.0032, 7.877], [5.9256, 5.8565, 9.8924], [3.928, 3.8989, 7.8895], [5.866, 1.9768, 13.7559], [3.9042, 0.0012, 11.781], [1.9537, -1.9536, 5.911], [7.8474, 3.9374, 11.8065], [-1.9437, 5.9014, 9.8086], [-3.9029, 3.937, 7.8482], [1.9628, 9.8283, 9.8133], [0.0226, 7.8511, 7.8534], [1.955, 5.8805, 13.7235], [-0.0067, 3.9067, 11.7889], [-1.9539, 1.9766, 5.8662], [3.9254, 7.8561, 11.7591], [5.9112, 5.9847, 17.702], [3.9561, 3.9122, 15.6703], [-5.817, 5.8566, 5.9263], [0.0349, 11.7541, 11.7838], [10.9061, -2.8088, 10.9049]]}}, {"defect": "Y interstitial", "stoichiometric": {"effective formation energy, eV": {"r²SCAN": 6.41, "PBEsol": 5.76, "RPBE": 6.01}, "log10 of its share of the sites at 400 °C": {"r²SCAN": -43.3, "PBEsol": -39.0, "RPBE": -40.6}}, "0.2 at.% more Al": {"effective formation energy, eV": {"r²SCAN": 7.59, "PBEsol": 6.89, "RPBE": 7.08}, "log10 of its share of the sites at 400 °C": {"r²SCAN": -49.8, "PBEsol": -44.6, "RPBE": -46.0}}, "0.2 at.% more Y": {"effective formation energy, eV": {"r²SCAN": 5.0, "PBEsol": 4.62, "RPBE": 4.85}, "log10 of its share of the sites at 400 °C": {"r²SCAN": -36.2, "PBEsol": -33.4, "RPBE": -35.1}}, "r²SCAN relaxation volume": 34.5, "in r²SCAN": {"parts": [{"part": "Y interstitial", "neighbours": {"Y": "2 at 2.54", "Al": "1 at 2.62, 2 at 2.82"}, "Bader charge": 0.55, "Bader volume": 18.3}], "other atoms far off any site, with that distance": [["Al", 0.7], ["Y", 0.66], ["Y", 0.66]]}}], "run_times": ["r²SCAN relaxation of the crystal, and its stresses in each functional, in our DFT code (6 atoms): 37 s on 16 vCPUs (AMD EPYC).", "r²SCAN relaxation in our DFT code (96 atoms): 11 s on 16 vCPUs (AMD EPYC).", "r²SCAN single point, with a search for lower electronic states, in our DFT code (96 atoms): 258 s on 16 vCPUs (AMD EPYC).", "PBEsol single point, with a search for lower electronic states, in our DFT code (96 atoms): 77 s on 16 vCPUs (AMD EPYC).", "RPBE single point, with a search for lower electronic states, in our DFT code (96 atoms): 100 s on 16 vCPUs (AMD EPYC).", "r²SCAN vibrations in our DFT code, 8 runs (95 to 97 atoms): 9 to 162 s each on one H200.", "search for forms on a learned potential, 6 runs (95 to 97 atoms): 30 to 189 s each on 16 vCPUs (AMD EPYC).", "r²SCAN single points on proposed structures in our DFT code, 6 runs (95 to 97 atoms): 13 to 112 s each on 16 vCPUs (AMD EPYC).", "r²SCAN relaxation in our DFT code, 10 runs (95 to 97 atoms): 7 to 13 s each on one H200.", "r²SCAN single point, with a search for lower electronic states, in our DFT code, 7 runs (95 to 97 atoms): 13 to 19 s each on one H200.", "PBEsol single point, with a search for lower electronic states, in our DFT code, 7 runs (95 to 97 atoms): 9 to 13 s each on one H200.", "RPBE single point, with a search for lower electronic states, in our DFT code, 7 runs (95 to 97 atoms): 10 to 20 s each on one H200."]}